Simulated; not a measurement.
{"series": "Light impurities in θ-TaN, at N vacancies", "what_changes": "the guest", "about": "These values are gathered from the members' own records, and the series may have further members that aren't given here. A pair of members is compared in the methods that have both. The methods disagree on it if two put it in opposite orders, each by more than any stated margin, and it's otherwise too close to tell if one is within that margin. Signs are counted likewise. A percentage is null where the mean size is within the margin. Agreement between methods doesn't show that they're right.", "quantities": [{"quantity": "the static solution energy from the guest's element, with the removed atom going to its own pure element, in eV", "methods_and_checks": ["Calculated in VASP, in an ideal crystal, at r²SCAN's structures, which began from learned potentials' searches. The other methods are single points. We found no sound measurement for this sort of guest and host, so these values are unchecked."], "members": [{"member": "H", "note": "The guest's element is taken as H₂ gas.", "r²SCAN": 5.59, "r²SCAN+rVV10": 5.74, "PBEsol": 5.26, "RPBE": 4.75}, {"member": "He", "note": "The guest's element is taken as He gas.", "r²SCAN": 8.75, "r²SCAN+rVV10": 8.91, "PBEsol": 8.41, "RPBE": 7.92}, {"member": "B", "note": "The guest's element is taken as α-rhombohedral B.", "r²SCAN": 3.0, "r²SCAN+rVV10": 3.16, "PBEsol": 3.06, "RPBE": 2.17}, {"member": "C", "note": "The guest's element is taken as diamond, which is not its standard state.", "r²SCAN": 1.49, "r²SCAN+rVV10": 1.64, "PBEsol": 1.64, "RPBE": 0.86}, {"member": "O", "note": "The guest's element is taken as O₂ gas.", "r²SCAN": -0.7, "r²SCAN+rVV10": -0.67, "PBEsol": -0.54, "RPBE": -0.59}, {"member": "F", "note": "The guest's element is taken as F₂ gas.", "r²SCAN": 2.71, "r²SCAN+rVV10": 2.79, "PBEsol": 3.01, "RPBE": 2.7}, {"member": "P", "note": "The guest's element is taken as P₂ gas, which is not its standard state. Its own record lists a doubt.", "r²SCAN": 2.33, "r²SCAN+rVV10": 2.32, "PBEsol": 2.17, "RPBE": 1.91}, {"member": "S", "note": "The guest's element is taken as S₂ gas, which is not its standard state. Its own record lists a doubt.", "r²SCAN": 2.32, "r²SCAN+rVV10": 2.29, "PBEsol": 2.01, "RPBE": 1.99}, {"member": "Cl", "note": "The guest's element is taken as Cl₂ gas. Its own record lists a doubt.", "r²SCAN": 5.7, "r²SCAN+rVV10": 5.67, "PBEsol": 5.38, "RPBE": 5.47}, {"member": "Ar", "note": "The guest's element is taken as Ar gas. Its own record lists a doubt.", "r²SCAN": 14.46, "r²SCAN+rVV10": 14.43, "PBEsol": 13.72, "RPBE": 14.06}, {"member": "Br", "note": "The guest's element is taken as Br₂ gas, which is not its standard state. Its own record lists a doubt.", "r²SCAN": 8.37, "r²SCAN+rVV10": 8.35, "PBEsol": 7.9, "RPBE": 7.94}, {"member": "I", "note": "The guest's element is taken as I₂ gas, which is not its standard state. Its own record lists a doubt.", "r²SCAN": 12.8, "r²SCAN+rVV10": 12.77, "PBEsol": 12.07, "RPBE": 11.91}], "agreement": {"margin": 0.03, "all methods": {"on_each_member's_sign": {"agree": 12, "disagree": 0}, "on_each_pair's_order": {"agree": 62, "disagree": 3, "too_close_to_tell": 1}}, "r²SCAN+rVV10 against r²SCAN": {"on_each_member's_sign": {"agree": 12, "disagree": 0}, "on_each_pair's_order": {"agree": 64, "disagree": 1, "too_close_to_tell": 1}, "mean_difference": 0.0483, "mean_absolute_difference_as_percent_of_the_mean_size": 1.3, "mean_absolute_difference_in_changes_between_members_as_percent_of_their_mean_size": 1.8}, "PBEsol against r²SCAN": {"on_each_member's_sign": {"agree": 12, "disagree": 0}, "on_each_pair's_order": {"agree": 65, "disagree": 0, "too_close_to_tell": 1}, "mean_difference": -0.228, "mean_absolute_difference_as_percent_of_the_mean_size": 6.0, "mean_absolute_difference_in_changes_between_members_as_percent_of_their_mean_size": 7.4}, "RPBE against r²SCAN": {"on_each_member's_sign": {"agree": 12, "disagree": 0}, "on_each_pair's_order": {"agree": 63, "disagree": 1, "too_close_to_tell": 2}, "mean_difference": -0.478, "mean_absolute_difference_as_percent_of_the_mean_size": 8.7, "mean_absolute_difference_in_changes_between_members_as_percent_of_their_mean_size": 7.3}}}, {"quantity": "the static binding energy of an interstitial guest to the vacancy, positive where they attract, in eV", "methods_and_checks": ["Calculated in VASP, in an ideal crystal, at r²SCAN's structures, which began from learned potentials' searches. The other methods are single points. We found no sound measurement for this sort of guest and host, so these values are unchecked."], "members": [{"member": "H", "r²SCAN": 0.45, "r²SCAN+rVV10": 0.48, "PBEsol": 0.61, "RPBE": 0.5}, {"member": "He", "r²SCAN": 1.52, "r²SCAN+rVV10": 1.54, "PBEsol": 1.56, "RPBE": 1.42}, {"member": "B", "r²SCAN": 7.68, "r²SCAN+rVV10": 7.76, "PBEsol": 7.05, "RPBE": 7.04}, {"member": "C", "r²SCAN": 9.56, "r²SCAN+rVV10": 9.73, "PBEsol": 9.12, "RPBE": 8.74}, {"member": "O", "r²SCAN": 5.93, "r²SCAN+rVV10": 6.05, "PBEsol": 5.92, "RPBE": 5.36}, {"member": "F", "r²SCAN": 3.29, "r²SCAN+rVV10": 3.35, "PBEsol": 3.3, "RPBE": 3.02}, {"member": "P", "note": "Its own record lists a doubt.", "r²SCAN": 9.11, "r²SCAN+rVV10": 9.24, "PBEsol": 8.92, "RPBE": 8.31}, {"member": "S", "note": "Its own record lists a doubt.", "r²SCAN": 8.95, "r²SCAN+rVV10": 9.1, "PBEsol": 8.89, "RPBE": 8.21}, {"member": "Cl", "note": "Its own record lists a doubt.", "r²SCAN": 8.56, "r²SCAN+rVV10": 8.71, "PBEsol": 8.55, "RPBE": 7.83}, {"member": "Ar", "note": "Its own record lists a doubt.", "r²SCAN": 7.74, "r²SCAN+rVV10": 7.89, "PBEsol": 7.8, "RPBE": 7.02}, {"member": "Br", "note": "Its own record lists a doubt.", "r²SCAN": 8.54, "r²SCAN+rVV10": 8.68, "PBEsol": 8.5, "RPBE": 7.81}, {"member": "I", "note": "Its own record lists a doubt.", "r²SCAN": 8.4, "r²SCAN+rVV10": 8.54, "PBEsol": 8.33, "RPBE": 7.68}], "agreement": {"margin": 0.03, "all methods": {"on_each_member's_sign": {"agree": 12, "disagree": 0}, "on_each_pair's_order": {"agree": 63, "disagree": 0, "too_close_to_tell": 3}}, "r²SCAN+rVV10 against r²SCAN": {"on_each_member's_sign": {"agree": 12, "disagree": 0}, "on_each_pair's_order": {"agree": 65, "disagree": 0, "too_close_to_tell": 1}, "mean_difference": 0.112, "mean_absolute_difference_as_percent_of_the_mean_size": 1.7, "mean_absolute_difference_in_changes_between_members_as_percent_of_their_mean_size": 1.7}, "PBEsol against r²SCAN": {"on_each_member's_sign": {"agree": 12, "disagree": 0}, "on_each_pair's_order": {"agree": 64, "disagree": 0, "too_close_to_tell": 2}, "mean_difference": -0.0983, "mean_absolute_difference_as_percent_of_the_mean_size": 2.2, "mean_absolute_difference_in_changes_between_members_as_percent_of_their_mean_size": 6.8}, "RPBE against r²SCAN": {"on_each_member's_sign": {"agree": 12, "disagree": 0}, "on_each_pair's_order": {"agree": 64, "disagree": 0, "too_close_to_tell": 2}, "mean_difference": -0.566, "mean_absolute_difference_as_percent_of_the_mean_size": 8.6, "mean_absolute_difference_in_changes_between_members_as_percent_of_their_mean_size": 9.0}}}]}